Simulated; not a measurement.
{"material": "P6/mmm YSi₂(10-11) on I4₁/a AgTcO₄(001)", "family": "metals on semiconductors and insulators", "design": {"substrate": "AgTcO4", "film": "YSi2 P6/mmm", "fit": 1}, "method": "One abrupt interface between two stoichiometric slabs in vacuum, at 0 K, with the film strained to the substrate. Indices are on the axes of each space group's standard setting. Each crystal was relaxed beforehand in r²SCAN+rVV10 in VASP. The learned potential PET-MAD ranked its faces and endings, and with D3 chose the arrangement, and but for magnetic metals and some other magnets set the film's thinning and inner displacements and each slab's far face, which DFT holds as they are. r²SCAN+rVV10 in our DFT code (PAW, 480 eV, dipole correction) relaxed up to 6 Å on each side of the interface, and the same atoms of each slab alone, for up to three pairs of endings. The values are those of the pair with the highest work of separation less the cost of its two cuts, which is the potential's less what the bare slabs gain in DFT. Band edges are those of the unstrained bulk crystals in HSE06, plus any spin–orbit shift from r²SCAN in VASP, lined up by the atoms' potentials in each slab's middle, and followed to the interface along any field there.", "check_against_measurements": {"summary": "The barriers were compared with published measurements on 249 pairs, whatever face was measured and with a pair's two barriers related by its measured gap, and were 0.45 eV off for electrons and 0.53 for holes (root mean square), with the largest misses on wide gaps. Their differences between two substrates under one metal beat predicting none, though for electrons only narrowly without the gaps of over 5 eV, but those between two metals on one substrate didn't: they were 0.44 eV off against 0.38, though 70% of those measured at 0.2 eV or more had the right sign. The works were compared with those of 62 pairs, mostly from liquid drops on ceramics or glass and then raised by 28% (the median by which the solid metals' calculated surface energies exceed their liquids' measured surface tensions), and were 0.76 J/m² too high on average, most of all on nitrides, SiC and diamond, and their differences were worse than predicting none (1.04 against 0.54 J/m²). The dipole is unchecked. Where two metals' barriers were calculated to differ by 0.65 eV or more, the measured difference was typically a third of that, so a ranking of metals is the calculation's, and may not hold in real contacts. The 25 electron barriers that were calculated at 0.6 eV or less, with 1.5 eV or more for holes, were 0.5 eV too low on average. About a fifth of the library was added after this comparison: most of its magnets, ordered alloys and semimetals, every crystal of over 24 atoms, and those with Pr, Nd or a noble gas. Eleven electron barriers with those metals, seven of them Cr's, were then 0.77 eV off, or 0.43 without Cr on BN, which was 2.2 eV too low. Three more were stopped unfinished.", "properties": {"electron barrier": {"bar": "missed, with an error in a change of substrate of 0.63 eV, against a bar of 0.40 and 1.31 for predicting no change", "least_change_taken_as_resolved": "0.65 eV"}, "hole barrier": {"bar": "missed, with an error in a change of substrate of 0.80 eV, against a bar of 0.40 and 1.71 for predicting no change", "least_change_taken_as_resolved": "0.8 eV"}}, "failed": {"a barrier's change between two metals on one substrate": "an error of 0.44 eV, against a bar of 0.40 and 0.38 for predicting no change", "work of separation": "an error in a change of 1.04 J/m², against a bar of 0.45 and 0.54 for predicting no change"}}, "known_limit": "Against measurements of liquid metals on crystals with a gap, this method's works of separation did worse than predicting no change. They are those of ideal, clean faces, and can be many times the measured ones, above all on diamond, SiC and nitrides. Our DFT code often warns that a k-mesh, which is shifted off Γ, lacks the crystal's symmetry. For 107 bulk crystals with that warning, the HSE06 gaps were within 0.1 eV of VASP's. Its effect on the slabs is untested.", "warnings": ["Nothing tests how far the two crystals would react in time, or whether this interface could be grown. Other faces, endings or oxygen contents can give very different values."], "caution": "Some of these results are doubtful; see the notes after them.", "substrate": {"formula": "AgTcO4", "space_group": "I4_1/a", "lattice_lengths_A": [5.227, 5.227, 11.446], "face": "(001)", "cells_in_the_ending": 1, "outer_planes_before_relaxing": "O₂, AgTc at 1.0 Å, O₂ at 1.9 Å, O₂ at 2.9 Å", "on_the_relaxed_bare_face": "each element's outermost atom lies at a depth of 0.0 Å for O, 1.0 Å for Tc and 1.1 Å for Ag", "hse06_gap_eV": 2.52, "r2scan_rvv10_gap_without_spin_orbit_coupling_eV": 1.58, "spin_orbit_coupling_included": true, "bare_ionisation_energy_eV": 7.93, "bare_electron_affinity_eV": 5.42}, "film": {"formula": "YSi2", "space_group": "P6/mmm", "lattice_lengths_A": [4.067, 4.067, 3.975], "face": "(10-11)", "cells_in_the_ending": 1, "outer_planes_before_relaxing": "Si, Y at 0.4 Å, Si at 0.9 Å, Si at 2.6 Å", "on_the_relaxed_bare_face": "each element's outermost atom lies at a depth of 0.0 Å for Si and 0.6 Å for Y", "note": "The lattice lengths are the unstrained crystal's, and the bare levels the strained film's.", "bare_work_function_eV": 4.11}, "fit": "5 cells of YSi₂(10-11) on 4 of AgTcO₄(001), with [10-1-2] along [100], in 109.3 Å² and 267 atoms; the film is strained by +2.8% and −1.6% in the plane and −0.6% along its normal", "values": {"electron_barrier_eV": 0.2, "hole_barrier_eV": 2.31, "work_of_separation_J_per_m2": 2.24, "shortest_distance_across_A": 1.65, "interface_dipole_eV": -1.51}, "standard_errors": {"electron_barrier_eV": 0.2, "hole_barrier_eV": 0.2, "interface_dipole_eV": 0.2}, "definitions": {"electron_barrier_eV": "The substrate's conduction edge less the Fermi level.", "hole_barrier_eV": "The Fermi level less the substrate's valence edge.", "work_of_separation_J_per_m2": "The energy to part the interface into two relaxed slabs, with the film still strained.", "shortest_distance_across_A": "The shortest distance between an atom of the substrate and one of the film.", "interface_dipole_eV": "How far joining raises the film's levels against the substrate's, from where a common vacuum level puts them.", "standard_errors": "Rough allowances for tied endings, a field in a slab, charge in r²SCAN's bands or a semimetal's gap on the k-mesh. They aren't statistical, and leave out the method's own error."}, "search": ["the learned potential PET-MAD, with D3's dispersion, relaxed 32 placings, and has a work of separation of 2.06 J/m² for this one", "AgTcO₄ ends, before relaxing and in one cell of its face, in O₂, AgTc at 1.0 Å, O₂ at 1.9 Å, O₂ at 2.9 Å", "YSi₂ ends, before relaxing and in one cell of its face, in Si, Y at 0.4 Å, Si at 0.9 Å, Si at 2.6 Å"], "other_endings": [], "bonding": "shortest distance across 1.65 Å (Si–O, the film's atom first); contacts within 1.17 times their covalent radii and 0.7 Å of both atoms' shortest: Si–O 4.6 per nm² at 1.65–1.69 Å, Y–O 13.7 per nm² at 2.15–2.47 Å, Si–Ag 0.9 per nm² at 2.54 Å", "structure": {"cell_A": [[-10.453, 0.0, 0.0], [-5.227, -10.453, 0.0], [0.0, 0.0, 50.4]], "symbols": "O O Ag Tc O O O O Ag Tc O O O O Ag Tc O O O O Ag Tc O O O O Ag Tc O O O O Ag Tc O O O O Ag Tc O O O O Ag Tc O O O O Ag Tc O O O O Ag Tc O O O O Ag Tc O O O O Ag Tc O O O O Ag Tc O O O O Ag Tc O O O O Ag Tc O O O O Ag Tc O O O O Ag Tc O O O O Ag Tc O O O O Ag Tc O O O O Ag Tc O O O O Ag Tc O O O O Ag Tc O O O O Ag Tc O O O O Ag Tc O O O O Ag Tc O O O O Ag Tc O O O O Ag Tc O O O O Ag Tc O O O O Ag Tc O O O O Ag Tc O O O O Ag Tc O O O O Ag Tc O O Si Y Si Si Y Si Si Y Si Si Y Si Si Y Si Si Y Si Si Y Si Si Y Si Si Y Si Si Y Si Si Y Si Si Y Si Si Y Si Si Y Si Si Y Si Si Y Si Si Y Si Si Y Si Si Y Si Si Y Si Si Y Si Si Y Si Si Y Si Si Y Si Si Y Si", "substrate_atoms": 192, "positions_from_the_learned_potential_A": [[-6.7, -4.39, 7.62], [-8.99, -0.84, 7.62], [-10.46, -2.61, 8.7], [-7.84, -5.23, 8.57], [-8.67, -4.03, 9.51], [-7.02, -1.2, 9.52], [-9.68, -1.22, 10.6], [-6.01, -4.0, 10.61], [-7.84, -2.61, 11.48], [-10.45, -5.23, 11.55], [-6.44, -0.76, 12.51], [-9.23, -4.47, 12.51], [-9.23, -1.88, 13.49], [-6.45, -3.34, 13.49], [-7.84, -5.23, 14.46], [-10.45, -2.61, 14.46], [-5.96, -1.39, 15.42], [-9.72, -3.84, 15.42], [-7.11, -3.84, 16.35], [-8.57, -1.39, 16.35], [-10.45, -5.23, 17.32], [-7.84, -2.61, 17.32], [-9.07, -3.34, 18.29], [-6.61, -1.88, 18.29], [-6.61, -4.5, 19.22], [-9.07, -0.73, 19.22], [-10.45, -2.61, 20.18], [-7.84, -5.23, 20.18], [-8.57, -4.0, 21.15], [-7.11, -1.23, 21.15], [-9.72, -1.23, 22.08], [-5.96, -4.0, 22.08], [-7.84, -2.61, 23.04], [-10.45, -5.23, 23.04], [-6.45, -0.73, 24.01], [-9.23, -4.5, 24.01], [-9.39, -1.5, 25.41], [-6.49, -3.36, 25.24], [-7.91, -5.27, 25.97], [-10.57, -2.51, 26.15], [-6.85, -2.12, 27.74], [-9.46, -3.45, 27.26], [-7.32, -4.36, 29.21], [-9.09, -1.28, 29.13], [-10.76, -5.69, 28.73], [-8.34, -2.92, 28.76], [-9.74, -3.96, 29.96], [-7.65, -2.44, 30.86], [-11.92, -4.39, 7.62], [-3.77, -0.84, 7.62], [-5.23, -2.61, 8.7], [-2.62, -5.23, 8.57], [-3.44, -4.03, 9.51], [-1.79, -1.2, 9.52], [-4.45, -1.22, 10.6], [-11.23, -4.0, 10.61], [-2.62, -2.61, 11.48], [-5.23, -5.23, 11.55], [-1.22, -0.76, 12.51], [-4.01, -4.47, 12.51], [-4.0, -1.88, 13.49], [-11.68, -3.34, 13.49], [-13.07, -5.23, 14.46], [-5.23, -2.61, 14.46], [-0.73, -1.39, 15.42], [-4.5, -3.84, 15.42], [-12.34, -3.84, 16.35], [-3.34, -1.39, 16.35], [-5.23, -5.23, 17.32], [-2.61, -2.61, 17.32], [-3.84, -3.34, 18.29], [-1.39, -1.88, 18.29], [-11.84, -4.5, 19.22], [-3.84, -0.73, 19.22], [-5.23, -2.61, 20.18], [-13.07, -5.23, 20.18], [-3.34, -4.0, 21.15], [-1.88, -1.23, 21.15], [-4.5, -1.23, 22.08], [-11.18, -4.0, 22.08], [-2.61, -2.61, 23.04], [-5.23, -5.23, 23.04], [-1.23, -0.73, 24.01], [-4.0, -4.5, 24.01], [-4.79, -1.09, 26.02], [-11.5, -3.43, 25.03], [-2.66, -5.31, 25.85], [-5.63, -2.51, 26.48], [-1.37, -1.6, 27.12], [-4.33, -3.54, 27.18], [-12.21, -4.21, 27.63], [-3.53, -1.34, 28.88], [-5.35, -5.38, 28.81], [-2.72, -2.9, 28.32], [-3.55, -3.86, 29.83], [-1.39, -2.47, 29.78], [-6.7, -9.61, 7.62], [-8.99, -6.06, 7.62], [-10.46, -7.84, 8.7], [-2.62, -0.0, 8.57], [-8.67, -9.25, 9.51], [-7.02, -6.43, 9.52], [-9.68, -6.45, 10.6], [-6.01, -9.23, 10.61], [-7.84, -7.84, 11.48], [-10.45, -10.45, 11.55], [-6.44, -5.98, 12.51], [-9.23, -9.7, 12.51], [-9.23, -7.11, 13.49], [-6.45, -8.57, 13.49], [-7.84, -10.45, 14.46], [-10.45, -7.84, 14.46], [-5.96, -6.61, 15.42], [-9.72, -9.07, 15.42], [-7.11, -9.07, 16.35], [-8.57, -6.61, 16.35], [-10.45, -10.45, 17.32], [-7.84, -7.84, 17.32], [-9.07, -8.57, 18.29], [-6.61, -7.11, 18.29], [-6.61, -9.72, 19.22], [-9.07, -5.96, 19.22], [-10.45, -7.84, 20.18], [-7.84, -10.45, 20.18], [-8.57, -9.23, 21.15], [-7.11, -6.45, 21.15], [-9.72, -6.45, 22.08], [-5.96, -9.23, 22.08], [-7.84, -7.84, 23.04], [-10.45, -10.45, 23.04], [-6.45, -5.96, 24.01], [-9.23, -9.72, 24.01], [-9.38, -6.95, 25.1], [-6.36, -8.66, 25.27], [-2.67, -0.07, 25.87], [-10.55, -7.91, 25.94], [-5.91, -6.36, 26.85], [-9.45, -8.88, 27.05], [-6.73, -8.73, 28.11], [-8.69, -6.39, 28.01], [-5.48, -0.2, 29.51], [-8.34, -8.08, 28.35], [-9.17, -8.82, 29.8], [-7.38, -6.74, 30.7], [-11.92, -9.61, 7.62], [-3.77, -6.06, 7.62], [-5.23, -7.84, 8.7], [-7.84, -0.0, 8.57], [-13.9, -9.25, 9.51], [-12.24, -6.43, 9.52], [-4.45, -6.45, 10.6], [-11.23, -9.23, 10.61], [-13.07, -7.84, 11.48], [-5.23, -10.45, 11.55], [-11.67, -5.98, 12.51], [-14.46, -9.7, 12.51], [-4.0, -7.11, 13.49], [-11.68, -8.57, 13.49], [-13.07, -10.45, 14.46], [-5.23, -7.84, 14.46], [-11.18, -6.61, 15.42], [-14.95, -9.07, 15.42], [-12.34, -9.07, 16.35], [-3.34, -6.61, 16.35], [-15.68, -10.45, 17.32], [-13.07, -7.84, 17.32], [-14.29, -8.57, 18.29], [-11.84, -7.11, 18.29], [-11.84, -9.72, 19.22], [-3.84, -5.96, 19.22], [-5.23, -7.84, 20.18], [-13.07, -10.45, 20.18], [-13.8, -9.23, 21.15], [-12.34, -6.45, 21.15], [-4.5, -6.45, 22.08], [-11.18, -9.23, 22.08], [-13.07, -7.84, 23.04], [-15.68, -10.45, 23.04], [-11.68, -5.96, 24.01], [-14.45, -9.72, 24.01], [-4.0, -7.07, 24.98], [-11.66, -8.78, 24.95], [-13.01, -10.45, 25.97], [-5.16, -7.74, 26.08], [-11.64, -7.05, 27.08], [-14.57, -8.7, 27.17], [-12.1, -9.58, 28.02], [-3.29, -6.49, 28.61], [-0.62, -0.1, 29.01], [-13.12, -8.22, 28.54], [-14.04, -8.96, 29.97], [-11.88, -7.57, 30.05], [-6.87, -0.09, 42.78], [-9.92, -8.45, 42.1], [-12.92, -8.45, 41.96], [-3.85, -0.09, 40.02], [-6.88, -0.09, 39.61], [-9.84, -8.45, 39.2], [-11.4, -8.45, 37.44], [-3.94, -0.09, 37.02], [-6.93, -0.09, 36.6], [-8.42, -0.04, 34.8], [-11.38, -8.41, 34.46], [-3.99, -0.13, 33.89], [-5.61, -0.06, 32.12], [-3.26, -1.96, 31.06], [-11.68, -8.26, 31.56], [-6.87, -8.45, 42.78], [-4.69, -6.36, 42.1], [-7.69, -6.36, 41.96], [-14.3, -8.45, 40.02], [-6.88, -8.45, 39.61], [-4.62, -6.36, 39.2], [-6.18, -6.36, 37.44], [-14.4, -8.45, 37.02], [-6.93, -8.45, 36.6], [-8.49, -8.53, 34.86], [-6.15, -6.41, 34.52], [-14.27, -8.41, 33.98], [-5.47, -8.47, 32.43], [-8.61, -0.33, 31.06], [-5.76, -6.54, 31.13], [-12.1, -6.36, 42.78], [-9.92, -4.27, 42.1], [-2.47, -4.27, 41.96], [-9.08, -6.36, 40.02], [-12.1, -6.36, 39.61], [-9.84, -4.27, 39.2], [-11.4, -4.27, 37.44], [-9.17, -6.36, 37.02], [-12.16, -6.36, 36.6], [-3.2, -6.28, 34.78], [-11.33, -4.24, 34.42], [-9.07, -6.39, 34.01], [-10.6, -6.23, 32.28], [-8.47, -8.4, 31.78], [-11.19, -3.69, 30.73], [-6.87, -4.27, 42.78], [-4.69, -2.18, 42.1], [-7.69, -2.18, 41.96], [-3.85, -4.27, 40.02], [-6.88, -4.27, 39.61], [-4.62, -2.18, 39.2], [-6.18, -2.18, 37.44], [-3.94, -4.27, 37.02], [-6.93, -4.27, 36.6], [-8.4, -4.23, 34.76], [-6.14, -2.16, 34.44], [-3.62, -4.25, 33.57], [-5.57, -4.42, 32.42], [-2.92, -5.76, 30.67], [-6.05, -2.32, 31.28], [-1.64, -2.18, 42.78], [-9.92, -0.09, 42.1], [-2.47, -0.09, 41.96], [-9.08, -2.18, 40.02], [-1.65, -2.18, 39.61], [-9.84, -0.09, 39.2], [-0.95, -0.09, 37.44], [-9.17, -2.18, 37.02], [-1.7, -2.18, 36.6], [-3.22, -2.2, 34.78], [-0.99, -0.08, 34.54], [-9.05, -2.11, 33.92], [-10.79, -2.01, 32.42], [-8.19, -4.73, 31.29], [-6.27, -10.41, 31.47]], "relaxed_positions_A": [[-6.7, -4.39, 7.62], [-8.99, -0.84, 7.62], [-10.46, -2.61, 8.7], [-7.84, -5.23, 8.57], [-8.67, -4.03, 9.51], [-7.02, -1.2, 9.52], [-9.68, -1.22, 10.6], [-6.01, -4.0, 10.61], [-7.84, -2.61, 11.48], [-10.45, -5.23, 11.55], [-6.44, -0.76, 12.51], [-9.23, -4.47, 12.51], [-9.23, -1.88, 13.49], [-6.45, -3.34, 13.49], [-7.84, -5.23, 14.46], [-10.45, -2.61, 14.46], [-5.96, -1.39, 15.42], [-9.72, -3.84, 15.42], [-7.11, -3.84, 16.35], [-8.57, -1.39, 16.35], [-10.45, -5.23, 17.32], [-7.84, -2.61, 17.32], [-9.07, -3.34, 18.29], [-6.61, -1.88, 18.29], [-6.61, -4.5, 19.22], [-9.07, -0.73, 19.22], [-10.45, -2.61, 20.18], [-7.84, -5.23, 20.18], [-8.57, -4.0, 21.15], [-7.11, -1.23, 21.15], [-9.72, -1.23, 22.08], [-5.96, -4.0, 22.08], [-7.84, -2.61, 23.04], [-10.45, -5.23, 23.04], [-6.45, -0.73, 24.01], [-9.23, -4.5, 24.01], [-9.16, -1.73, 24.87], [-6.59, -3.56, 25.06], [-7.96, -5.29, 25.9], [-10.47, -2.39, 25.84], [-6.77, -1.83, 27.18], [-9.35, -3.33, 26.98], [-7.11, -3.72, 29.3], [-8.45, -0.97, 29.11], [-10.89, -5.25, 28.63], [-8.22, -2.62, 28.34], [-9.6, -3.33, 29.72], [-7.44, -2.04, 31.65], [-11.92, -4.39, 7.62], [-3.77, -0.84, 7.62], [-5.23, -2.61, 8.7], [-2.62, -5.23, 8.57], [-3.44, -4.03, 9.51], [-1.79, -1.2, 9.52], [-4.45, -1.22, 10.6], [-11.23, -4.0, 10.61], [-2.62, -2.61, 11.48], [-5.23, -5.23, 11.55], [-1.22, -0.76, 12.51], [-4.01, -4.47, 12.51], [-4.0, -1.88, 13.49], [-11.68, -3.34, 13.49], [-13.07, -5.23, 14.46], [-5.23, -2.61, 14.46], [-0.73, -1.39, 15.42], [-4.5, -3.84, 15.42], [-12.34, -3.84, 16.35], [-3.34, -1.39, 16.35], [-5.23, -5.23, 17.32], [-2.61, -2.61, 17.32], [-3.84, -3.34, 18.29], [-1.39, -1.88, 18.29], [-11.84, -4.5, 19.22], [-3.84, -0.73, 19.22], [-5.23, -2.61, 20.18], [-13.07, -5.23, 20.18], [-3.34, -4.0, 21.15], [-1.88, -1.23, 21.15], [-4.5, -1.23, 22.08], [-11.18, -4.0, 22.08], [-2.61, -2.61, 23.04], [-5.23, -5.23, 23.04], [-1.23, -0.73, 24.01], [-4.0, -4.5, 24.01], [-4.26, -1.71, 25.26], [-11.49, -3.26, 24.74], [-2.61, -5.23, 25.77], [-5.53, -2.58, 26.03], [-0.58, -1.01, 26.72], [-4.55, -3.54, 27.26], [-12.12, -3.6, 27.11], [-3.54, -1.09, 27.98], [-5.39, -5.3, 28.82], [-2.92, -2.85, 28.09], [-3.63, -3.16, 29.83], [-1.42, -1.88, 29.25], [-6.7, -9.61, 7.62], [-8.99, -6.06, 7.62], [-10.46, -7.84, 8.7], [-2.62, -0.0, 8.57], [-8.67, -9.25, 9.51], [-7.02, -6.43, 9.52], [-9.68, -6.45, 10.6], [-6.01, -9.23, 10.61], [-7.84, -7.84, 11.48], [-10.45, -10.45, 11.55], [-6.44, -5.98, 12.51], [-9.23, -9.7, 12.51], [-9.23, -7.11, 13.49], [-6.45, -8.57, 13.49], [-7.84, -10.45, 14.46], [-10.45, -7.84, 14.46], [-5.96, -6.61, 15.42], [-9.72, -9.07, 15.42], [-7.11, -9.07, 16.35], [-8.57, -6.61, 16.35], [-10.45, -10.45, 17.32], [-7.84, -7.84, 17.32], [-9.07, -8.57, 18.29], [-6.61, -7.11, 18.29], [-6.61, -9.72, 19.22], [-9.07, -5.96, 19.22], [-10.45, -7.84, 20.18], [-7.84, -10.45, 20.18], [-8.57, -9.23, 21.15], [-7.11, -6.45, 21.15], [-9.72, -6.45, 22.08], [-5.96, -9.23, 22.08], [-7.84, -7.84, 23.04], [-10.45, -10.45, 23.04], [-6.45, -5.96, 24.01], [-9.23, -9.72, 24.01], [-9.32, -7.03, 25.11], [-6.33, -8.59, 25.32], [-2.65, -0.01, 25.93], [-10.62, -7.86, 25.92], [-5.85, -6.16, 26.77], [-9.55, -8.8, 27.11], [-6.65, -8.43, 28.02], [-8.78, -6.23, 28.13], [-5.99, -0.43, 29.07], [-8.3, -7.9, 28.22], [-8.77, -8.97, 29.73], [-7.44, -6.26, 30.78], [-11.92, -9.61, 7.62], [-3.77, -6.06, 7.62], [-5.23, -7.84, 8.7], [-7.84, -0.0, 8.57], [-13.9, -9.25, 9.51], [-12.24, -6.43, 9.52], [-4.45, -6.45, 10.6], [-11.23, -9.23, 10.61], [-13.07, -7.84, 11.48], [-5.23, -10.45, 11.55], [-11.67, -5.98, 12.51], [-14.46, -9.7, 12.51], [-4.0, -7.11, 13.49], [-11.68, -8.57, 13.49], [-13.07, -10.45, 14.46], [-5.23, -7.84, 14.46], [-11.18, -6.61, 15.42], [-14.95, -9.07, 15.42], [-12.34, -9.07, 16.35], [-3.34, -6.61, 16.35], [-15.68, -10.45, 17.32], [-13.07, -7.84, 17.32], [-14.29, -8.57, 18.29], [-11.84, -7.11, 18.29], [-11.84, -9.72, 19.22], [-3.84, -5.96, 19.22], [-5.23, -7.84, 20.18], [-13.07, -10.45, 20.18], [-13.8, -9.23, 21.15], [-12.34, -6.45, 21.15], [-4.5, -6.45, 22.08], [-11.18, -9.23, 22.08], [-13.07, -7.84, 23.04], [-15.68, -10.45, 23.04], [-11.68, -5.96, 24.01], [-14.45, -9.72, 24.01], [-3.98, -7.05, 24.95], [-11.75, -8.71, 24.91], [-13.13, -10.46, 25.88], [-5.15, -7.6, 26.1], [-11.6, -6.75, 26.96], [-14.55, -8.46, 27.25], [-12.1, -9.26, 27.63], [-3.08, -6.18, 28.69], [-0.21, 0.34, 28.96], [-12.9, -7.94, 28.49], [-13.73, -8.77, 29.9], [-11.47, -7.52, 29.78], [-7.07, 0.25, 42.68], [-10.12, -8.11, 42.0], [-13.12, -8.12, 41.85], [-4.05, 0.25, 39.92], [-7.08, 0.25, 39.51], [-10.05, -8.12, 39.1], [-11.6, -8.11, 37.34], [-4.14, 0.25, 36.92], [-7.13, 0.25, 36.49], [-8.62, 0.43, 34.65], [-11.47, -8.16, 34.43], [-4.03, 0.24, 33.83], [-5.5, 0.36, 32.01], [-3.25, -0.73, 30.11], [-11.58, -7.83, 31.41], [-7.07, -8.12, 42.68], [-4.89, -6.02, 42.0], [-7.9, -6.03, 41.85], [-14.51, -8.12, 39.92], [-7.08, -8.11, 39.51], [-4.82, -6.03, 39.1], [-6.38, -6.02, 37.34], [-14.6, -8.11, 36.92], [-7.13, -8.11, 36.49], [-8.6, -8.14, 34.72], [-6.32, -5.99, 34.43], [-13.6, -7.29, 32.5], [-5.33, -8.15, 32.58], [-8.47, -0.06, 31.16], [-5.78, -6.3, 31.08], [-12.3, -6.03, 42.68], [-10.12, -3.93, 42.0], [-2.67, -3.94, 41.85], [-9.28, -6.03, 39.92], [-12.31, -6.02, 39.51], [-10.05, -3.94, 39.1], [-11.6, -3.93, 37.34], [-9.37, -6.02, 36.92], [-12.36, -6.02, 36.49], [-3.35, -6.26, 34.64], [-11.48, -3.91, 34.42], [-9.22, -5.98, 33.95], [-10.67, -5.77, 32.16], [-8.47, -8.0, 31.72], [-11.18, -3.07, 30.15], [-7.07, -3.94, 42.68], [-4.89, -1.84, 42.0], [-7.9, -1.85, 41.85], [-4.05, -3.94, 39.92], [-7.08, -3.93, 39.51], [-4.82, -1.84, 39.1], [-6.38, -1.84, 37.34], [-4.14, -3.93, 36.92], [-7.13, -3.93, 36.49], [-8.52, -3.82, 34.6], [-6.37, -1.76, 34.13], [-3.71, -4.1, 33.64], [-5.43, -4.15, 32.2], [-2.9, -5.08, 30.58], [-5.84, -1.96, 31.11], [-1.84, -1.85, 42.68], [-10.12, 0.25, 42.0], [-2.67, 0.24, 41.85], [-9.28, -1.84, 39.92], [-1.85, -1.84, 39.51], [-10.05, 0.25, 39.1], [-1.15, 0.25, 37.34], [-9.37, -1.84, 36.92], [-1.9, -1.84, 36.49], [-3.41, -1.92, 34.68], [-1.17, 0.23, 34.44], [-9.37, -1.72, 33.93], [-10.97, -1.74, 32.26], [-8.23, -4.2, 31.23], [-6.13, -9.99, 31.4]], "largest_force_eV_per_A": 0.046}, "notes_on_the_results": {"warnings": ["The Fermi level has reached r²SCAN's own conduction band, whose carriers hold it back, so the barriers are less sure. The edges are read just behind the relaxed atoms.", "The joined cell has rearranged, moving an atom of O in AgTcO₄ by 2.1 Å and an atom of Y in YSi₂ by 1.9 Å, and another search could end elsewhere.", "The crystals have begun to react or mix, and the values include that. These atoms have lost at least half of their shortest bonds to their own crystal, and are bonded to the other: 2 O of AgTcO₄ (from Tc to Si) and 1 Si of YSi₂ (from Si to O)."]}, "run_times": ["structure search with the learned potential PET-MAD and D3 (267 atoms): 1,339 s on 16 vCPUs (AMD EPYC).", "r²SCAN+rVV10 potentials and edges of a bulk crystal in our DFT code (12 atoms): 7 s on 16 vCPUs (AMD EPYC).", "HSE06 band edges of a bulk crystal in our DFT code (12 atoms): 22 s on 16 vCPUs (Intel Xeon).", "r²SCAN+rVV10 relaxation of a slab in our DFT code, 5 runs (75 to 267 atoms): 184 to 4,056 s each on 16 vCPUs (AMD EPYC, Intel Xeon).", "r²SCAN+rVV10 single point of a slab in our DFT code, 2 runs (192 to 267 atoms): 203 to 476 s each on 60 vCPUs (Intel Xeon).", "r²SCAN+rVV10 single point of a slab in our DFT code (75 atoms): 48 s on 16 vCPUs (AMD EPYC)."]}